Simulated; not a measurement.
{"formula": "MnInCr4S8", "space_group": "F-43m", "property": "Bader charges", "method": {"name": "r²SCAN, with Bader's analysis of the density", "program": "our DFT code", "known_error": "In our tests on over 100 crystals, our DFT code's and VASP's mean charges of an element differed by 0.01 e in the median, and by about 0.3 e at most, in perchlorates, where our DFT code's match a calculation with all the electrons."}, "notes": ["Sites are numbered by element in the order of the structure's list, and are given only where an element's atoms differ by 0.05 e or more.", "A Bader charge is not an oxidation state: in a salt it's usually smaller, and in an alloy it also counts how the atoms share the space.", "Our own script averages the atoms' charges, and gives any maximum of the density on a bond between two like atoms of a non-metal or metalloid to those atoms.", "Electrons between the atoms, as in an electride, count as an atom's unless the density has a maximum there.", "The remaining notes are on the crystal's structure and ground state.", "Without a U, r²SCAN can turn an insulating sulfide or selenide with moments into a metal, as r²SCAN did GaV₄S₈ in our tests, though most such metals had no gap in HSE06 either.", "r²SCAN can give a metal moments that are too large, or that the real one lacks, and can choose the wrong order."], "structure": {"cell": {"a": 10.21}, "sites": [["Mn", "4a", 0, 0, 0], ["In", "4c", 0.25, 0.25, 0.25], ["Cr", "16e", 0.6283, 0.6283, 0.6283], ["S", "16e", 0.3897, 0.3897, 0.3897], ["S", "16e", 0.8645, 0.8645, 0.8645]], "relaxed_in": "r²SCAN", "starting_structure": "a guess, made by putting other elements into another crystal's structure, and relaxing or resizing it with learned potentials"}, "values": {"mean_charges_e": {"Mn": 1.21, "In": 1.3, "Cr": 1.4, "S": -1.01}, "charges_of_unlike_sites_e": {"S1": -0.97, "S2": -1.06}, "mean_basin_volumes_Å3": {"Mn": 14.3, "In": 19.1, "Cr": 9.9, "S": 24.1}}, "ground_state": {"method": "r²SCAN", "program": "our DFT code", "energy_above_hull_meV_per_atom": 11, "magnetic_order": "ferrimagnetic"}, "notes_on_the_results": {"notes": ["The remaining notes are on the crystal's structure and ground state.", "The ground state's Fermi level lies about 0.8 eV above a gap of about 0.7 eV, with 1 electron between them for every 14 atoms."]}, "run_times": {"this_property": ["Our DFT code, r²SCAN single point with Bader charges (14 atoms, 7×7×7 k-mesh, spin-polarised): 3.2 min on 4 vCPUs (Intel Xeon)."]}}